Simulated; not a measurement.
{"film": "amorphous In–Ga oxide (In:Ga = 2:1)", "defect": "one F in place of an O", "series": "F atoms in place of O in amorphous In–Ga oxide (In:Ga = 2:1), from site to site", "method": "Plane-wave PAW DFT in our DFT code, at the one k-point (¼, ¼, ¼) and at the film's own fixed lattice. r²SCAN found the structures, with the middle of a smooth cutoff at 330 eV in the searches and then at 540 eV. HSE06, DD-PBE0 and HISS are single points at those structures, at 510 eV. DD-PBE0 has 1/ε∞ = 0.259 of exact exchange, by the film's calculated ε∞, and HISS is a double range-separated hybrid. An even number of electrons was relaxed without spin, and then tested for a lower magnetic state in r²SCAN, but not in the hybrids. \"HSE06, relaxed\" is no single point, but has each structure converged again in HSE06. At each charge DFT relaxed starting structures about the site. Where a first round of those gave a form of the wanted sort, with an even number of electrons, a learned potential proposed more. The lowest form of that sort was taken, which needn't be the lowest in the cell. Where hops were searched, it then settled, step by step, into any lower minimum that it reaches with its charge kept, either over less than 0.2 eV or, if that minimum is no hop away, by a way no higher than its lowest hop. The film wasn't annealed about it. At +1 it's the ion F⁻ at the chosen O's site, or within 2.5 Å of it. At −1, r²SCAN searched for a form that traps two further electrons on metals, of which one lies within 4.2 Å of that site or of the ion. Where there is none, or the level (+1/−1) lies over the conduction edge, it's a shallow donor as far as this search shows, and any such trap is at most metastable. Its starts had the ion at or beside its site, so that form and level are for an ion that has had no time to diffuse away. Parting into a neutral vacancy and a distant ion is often lower, and is estimated apart, where both were calculated. That adds the vacancy's formation energy to that of the added ion that is its cell's lowest in r²SCAN, with no interaction or barrier. Charge 0 wasn't searched, since all three traps of one electron that we tested gave it to the band in a larger cell. A hop moves the defect by over 1.5 Å, or changes which anions are bonded to each other. It keeps its charge all the way, and in r²SCAN has a barrier back of at least 0.15 eV. Ways on which the charge leaves for a band weren't aimed at, and don't count. A move of under 2.5 Å counts only if the ion both loses a metal and gains one. Changing places with an O was hardly searched. A hop may only cross the void that it's in, and leaving that can take several times as much, so the lowest doesn't show how mobile it is. Its hops were aimed at places between the film's atoms. Most leave its own site vacant, though an O may move in. Those by way of a second vacancy, which may be far lower, weren't searched. A hop's barrier is r²SCAN's highest saddle over the start, with no zero-point energy or correction for images. Where it has several, those within 0.1 eV of that one were tested too, and some lower ones, as where its prefactor is large. Its rate adds the waiting time over any of them that lengthens the wait by a quarter or more in some method. An untested one may still be the slowest. A rate is along that one way, and counts no time in any minimum but the start. A hop's end may fall further. A single hop may be undone, so these aren't the activation energies of diffusion. Climbing-image nudged elastic bands (NEBs) ran towards the likeliest neighbouring minima. A saddle was sought at each hump, and any that converged was relaxed down both sides, until saddles, or NEBs with no hump, joined the two ends, or a few rounds had run. The lowest hops found are given, with each sort of end in turn. Rates are from harmonic transition-state theory with quantum modes and no thermal expansion, times Skodje and Truhlar's tunnelling factor for a parabolic barrier. A prefactor is one saddle's rate divided by exp(−barrier/kT), so it includes the zero-point energy, which the barrier leaves out. Every method's rate has r²SCAN's prefactor, in which any other mode within 15 cm⁻¹ of zero counts as 15. The modes are the whole cell's, at the lower cutoff. Structures and charges are r²SCAN's. A way that was still unjoined after a few rounds of NEBs was dropped, unless those put it under every joined hop, in which case more were run. In, Ga and Zn count as bonded to O, F or N within 2.65, 2.35 and 2.5 Å, and to Cl within 0.35 more. Two anions are bonded within 2.1 Å, or 2.3 with Cl. A metal's count of O leaves out an added O₂. Its bond to O is broken or made if it passes that length by 0.15 Å on both sides.", "film's_making": "The film is modelled by 8 cubic, periodic and stoichiometric cells of 180 atoms, with no surface and no hydrogen of their own. A learned potential cooled each from a melt, at 10 K/ps from 1,900 to 700 K, at no pressure. r²SCAN relaxed the cells to zero pressure, though a cube keeps a shear stress of about 1 GPa, and aged them: it put a vacancy (neutral, and +2) or a proton at each O, or a hydride beside each metal atom, relaxed, undid that and relaxed again, and kept any form that was over 0.04 eV lower with no O–O or metal–metal bond. A wider search can still find lower ones. A sputtered or ALD film isn't made so, and its structure may differ.", "known_errors": "At 14 sites of seven such defects in two compositions, r²SCAN's search was repeated with about twice the starts and paths. Two, of F and Cl in an O's place, found lower starts and hadn't ended. Of the others' 14 lowest barriers, eight stayed within 0.05 eV, and six fell, by 3 to 23%, so a lower hop is often missed. Converged again in cells four times as large, in r²SCAN at the lower cutoff, 13 barriers moved by 0.06 eV (root mean square; 4% of their mean), and one of them by about 20%. Another, which moves 26 atoms, didn't converge there. At the same structures, 94 r²SCAN barriers, none of them O₂'s, differed in VASP by 0.05 eV (root mean square; 4% of their mean), and the oxide ion's by 9%. Against the RPA at the same structures, 131 barriers of F, Cl, N₂ and the oxide ion differed by 8% in r²SCAN, 4% in HSE06, 5% in DD-PBE0 and 14% in HISS (root mean squares, over their mean of 1.3 eV). These defects' prefactors weren't tested, and nor was the harmonic approximation.", "lab_check": "We know of no measured barrier or rate that is surely this defect's, so these values are unchecked.", "cell": {"atoms": "In48 Ga24 O108", "side_Å": 13.15, "film's_density_g/cm³": 6.44}, "site": "cell 2, site 149 (In4), an O that was chosen at random, apart from its cell's others", "charges": [{"charge": "+1", "start": {"it_is": "a fluoride ion", "its_anions": [{"atom": "F", "its_metals_(and_how_many_O_each_has)": "In at 2.13 Å (5 O), In at 2.22 Å (5 O), In at 2.33 Å (5 O)", "Bader_charge_e": -0.8}]}, "search": "18 relaxations at neighbouring places, 14 NEBs and 15 saddles, some of which may be the same", "hops": [{"hop": "F changes places with an O", "its_move_Å": 2.96, "its_metals": {"kept": "In", "lost": "In2", "gained": "In2"}, "from_its_site_at_the_start_and_the_end_Å": [0.2, 2.9], "an_O_ends_within_1_Å_of_where_it_was": true, "saddles_on_the_way": 2, "film's_change": {"furthest_move": "F by 2.96 Å", "move_over_0.5_Å": "1 F and 1 O", "bonds_broken": "1 In–O", "bonds_made": "2 In–O"}, "saddle": {"its_unstable_mode_moves_most": "F", "its_anions": [{"atom": "F", "its_metals_(and_how_many_O_each_has)": "In at 2.10 Å (5 O), In at 2.14 Å (4 O), In at 2.56 Å (5 O)", "Bader_charge_e": -0.79}], "atoms_within_3.5_Å_of_the_moving_F_xyz": "F 0.00 0.00 0.00; In 1.73 0.56 -1.05; In -0.28 1.44 1.56; O -2.15 0.74 0.93; O 1.68 -1.78 -0.51; In 0.32 -2.32 1.04; O 1.67 1.85 0.71; O -1.56 -2.10 0.14; O 1.09 -0.47 -2.78; In -2.74 1.18 -0.97; O -2.00 -0.24 -2.63; Ga -2.97 -1.21 1.16; O 1.16 2.24 -2.30; In -0.34 0.91 -3.31", "imaginary_wavenumber_cm⁻¹": 123}, "end": {"it_is": "a fluoride ion", "its_anions": [{"atom": "F", "its_metals_(and_how_many_O_each_has)": "In at 2.24 Å (5 O), In at 2.30 Å (5 O), In at 2.31 Å (6 O)", "Bader_charge_e": -0.81}]}, "end_over_the_start_eV": {"r²SCAN": 0.23, "HSE06": 0.25, "DD-PBE0": 0.25, "HISS": 0.27, "HSE06, relaxed": 0.25}, "barrier_eV": {"r²SCAN": 2.13, "HSE06": 2.18, "DD-PBE0": 2.19, "HISS": 2.34, "HSE06, relaxed": 2.16}, "barrier's_range_across_methods": {"eV": 0.21, "percent_of_their_mean": 9}, "zero-point_change_eV": 0.0, "rates": {"100 °C": {"prefactor_THz": 4.1, "log10_of_the_rate_per_second": {"r²SCAN": -16.2, "HSE06": -16.8, "DD-PBE0": -17.0, "HISS": -19.0, "HSE06, relaxed": -16.6}, "range_in_decades": 2.8}, "250 °C": {"prefactor_THz": 4.2, "log10_of_the_rate_per_second": {"r²SCAN": -7.9, "HSE06": -8.4, "DD-PBE0": -8.5, "HISS": -9.9, "HSE06, relaxed": -8.2}, "range_in_decades": 2.0}, "400 °C": {"prefactor_THz": 4.3, "log10_of_the_rate_per_second": {"r²SCAN": -3.3, "HSE06": -3.7, "DD-PBE0": -3.8, "HISS": -4.9, "HSE06, relaxed": -3.6}, "range_in_decades": 1.5}}}], "barriers_of_the_other_hops_that_were_found,_in_r²SCAN_at_the_lower_cutoff_eV": [2.21, 3.01, 3.04, 3.16]}], "note_on_the_runs": "A run of rough relaxations has up to four, with the time of all and the steps of the longest.", "run_times": ["rough r²SCAN relaxations of a search, in our DFT code, 5 runs (180 atoms): 400 to 937 s each on 4 vCPUs (AMD EPYC, Intel Xeon).", "rough r²SCAN bands, with their saddles and descents, in our DFT code, 14 runs (180 atoms): 355 to 6,918 s each on 4 vCPUs (AMD EPYC, Intel Xeon).", "r²SCAN saddle search and single point, in our DFT code (180 atoms): 411 s on 8 vCPUs (Intel Xeon).", "single points in HSE06, DD-PBE0, HISS, with the search for lower states, in our DFT code, 2 runs (180 atoms): 40 to 41 s each on one H100.", "HSE06 saddle search and single point, in our DFT code (180 atoms): 31 s on one H100.", "r²SCAN relaxation and single point, in our DFT code (180 atoms): 333 s on 8 vCPUs (Intel Xeon).", "HSE06 relaxation and single point, in our DFT code (180 atoms): 24 s on one H100.", "the whole cell's rough r²SCAN force constants, by finite differences, in our DFT code, 2 runs (180 atoms): 230 to 232 s each on one H100."]}